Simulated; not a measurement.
{"formula": "Ti8NiAu3", "space_group": "P4/mmm", "property": "orbital make-up of the electronic states", "method": {"name": "r²SCAN, with Löwdin's projections of the states", "program": "our DFT code", "known_error": "In our tests on 61 crystals, our DFT code and VASP agreed within 0.05 eV on a centre and 1 point on a share nine times in ten, but another choice of orbitals often changes a share by 10 to 60% of itself, and typically moves a centre by 0.1 eV, or by 0.3 for an early metal's d and 0.7 for a metal's p."}, "notes": ["Our DFT code projects the states on free atoms' orbitals, made orthogonal by Löwdin's method, and our own script averages over energy, so counts and shares are approximate.", "A shell's centre is the mean energy of the middle 80% of its filled states, over all its element's atoms, and its marks are the means around their 10% and 90% points. Its count includes its share of the bonds, so a formally empty shell has one too.", "Energies are from the Fermi level, and states are counted down to −12 eV, or −17 for Ti 3d. A shell may have gaps between its marks, so its centre is a mean and needn't be a level. Weight in a distant band can pull a mark far out, and the centre too.", "Densities of states are of both spins, and are converged to about 5%, except beside narrow peaks and in dips. Those at the Fermi level are averaged over about 0.1 eV, so beside a steep edge they take in its tail.", "The rest of the states lies in shells that aren't named, such as most elements' outer s, or in no orbital, as between the atoms. Most metals' empty p shells aren't projected on, so their neighbours' counts and shares take in part of that weight.", "These states are calculated without spin–orbit coupling, which would split Au 5d."], "caution": "The crystal's structure or ground state is in some doubt; see the notes after the results.", "values": {"filled_shells": {"Ti 3d": {"electrons_per_atom": 2.9, "centre_eV": -1.49, "lower_mark_eV": -4.2, "upper_mark_eV": -0.5}, "Ni 3d": {"electrons_per_atom": 8.8, "centre_eV": -2.6, "lower_mark_eV": -3.5, "upper_mark_eV": -1.2}, "Au 5d": {"electrons_per_atom": 9.6, "centre_eV": -5.38, "lower_mark_eV": -6.4, "upper_mark_eV": -3.7}}, "states_at_the_fermi_level_per_eV_per_atom": 0.49, "mean_states_per_eV_per_atom_in_ranges_from_the_fermi_level": {"−1.5 to 0 eV": 1.07, "−0.3 to 0 eV": 0.47, "0 to 0.3 eV": 0.57, "0 to 1.5 eV": 1.42}, "shares_at_the_fermi_level_percent": {"Ti 3d": 67, "Ni 3d": 6, "Au 5d": 4, "the rest": 23}, "states_at_the_fermi_level_per_eV_per_atom_of_its_element": {"Ti 3d": 0.49, "Ni 3d": 0.38, "Au 5d": 0.075}}, "structure": {"cell": {"a": 3.006, "c": 21.714}, "sites": [["Ti", "2g", 0, 0, 0.1536], ["Ti", "2g", 0, 0, 0.3279], ["Ti", "2h", 0.5, 0.5, 0.0696], ["Ti", "2h", 0.5, 0.5, 0.413], ["Ni", "1a", 0, 0, 0], ["Au", "1b", 0, 0, 0.5], ["Au", "2h", 0.5, 0.5, 0.241]], "relaxed_in": "r²SCAN", "starting_structure": "a guess, made by putting other elements into another crystal's structure, and relaxing or resizing it with learned potentials"}, "ground_state": {"method": "r²SCAN", "program": "our DFT code", "energy_above_hull_meV_per_atom": 61, "magnetic_order": "antiferromagnetic"}, "notes_on_the_results": {"notes": ["Within 1.5 eV of the Fermi level the density of states, per eV and atom and averaged over about 0.1 eV, is highest (1.98) at +1.15 eV. Within 1.5 eV of the Fermi level it is lowest (0.47) at −0.10 eV.", "The remaining notes are on the crystal's structure and ground state.", "Only some starts reach its moments, and DFT often gives such a metal moments that the real one lacks, so this one's may not be real."]}, "run_times": {"this_property": ["Our DFT code, r²SCAN single point with density of states (24 atoms, 192 k-points, 768-point k-mesh for the density of states, spin-polarised): 1.8 min on 16 vCPUs (AMD EPYC)."]}}